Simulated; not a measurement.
{"property": "local vibrational modes of a defect", "host": "wurtzite GaN", "formula": "GaN", "defect": "P on a site of N paired with an interstitial Ga", "symbol": "P_N–Ga_i", "charge": "+3", "space_group_of_the_host": "P6_3mc", "series": ["Local modes of P on a site of N paired with another defect, in wurtzite GaN", "Local modes of P_N–Ga_i in wurtzite GaN, by charge", "Local modes of P_N–Ga_i(+3) across hosts"], "method": "Every value is calculated by DFT, and not measured, in the plane-wave PAW program VASP 6.6.1, and is in the meta-GGA r²SCAN unless it's under another method's name. The cell has 72 sites, on the lattice of r²SCAN in our DFT code, with one mean-value k-point, a cutoff of 500 eV and the PAW files Ga_d_GW, N_GW_new and P_GW. Its charge has a uniform background, and its forces no correction for that. Each run began with a rough one in PBEsol, from neutral atoms, whose mismatch in charge can set off a BRMIX warning there. The form and spin that it starts from were the lowest at this charge in HSE06, in a search of many sites, shapes and spins in our DFT code, on an earlier build, in which this charge is stable for some Fermi levels. That leaves out states whose carrier spreads into the host's bands. Such a search misses a lower form in about 4% of cases. r²SCAN relaxed that start, and moved the light atom (P#1) by ±0.02 Å along three axes. The other force constants began as the perfect supercell's in r²SCAN, with guessed springs for new bonds. Those that a local mode needs were then calculated, by further moves along it, until at least 95% of it lay along calculated moves. That analysis is by our own code. To compare methods, the screened hybrid HSE06 and the GGAs PBEsol and RPBE were each set to relax the defect in that cell, and to move it there along the highest of those modes, up to three (only the highest of a degenerate set), allowing for a small change in their shape. All keep that one lattice. Each method's own would change its values. There is no dispersion term, spin–orbit coupling, temperature or zero-point expansion of the lattice.", "lab_check": "For modes of heavier atoms, r²SCAN passed a check against 45 measured lines in semiconductors, with none in an oxide. It found no mode for one. Its harmonic values of the rest were 2.0% off on average and 9% at worst, and its changes between defects in one host were 8% off, with the right sign in 269 of the 270 that were over 3%. HSE06 was about 2% off, and PBEsol and RPBE 3 to 4% too low. Over both H and heavier atoms, 45 isotope shifts were 4.6% off. Most of the measured lines were read in abstracts, reviews and tables, and no mode in a gap of the host's bands was among them.", "known_error": "In 95 defects in oxides, nitrides and other crystals with wide gaps, a cell of about twice this size changed local modes by 0.5% on average and 2.6% at most, but for one that relaxed otherwise. A 2×2×2 k-mesh changed those of about 120 defects by 0.2% on average and 3% at most. Harder PAW files at 950 eV changed 115 defects' modes by 0.5% on average and 7% at most. Moving every atom changed three defects' by at most 0.2%. A mode near a band's edge can count as local in one cell and not in another, and one can be missed if it's weakly localised, above all in a gap, or if it lies mostly on a displaced neighbour. Under 1,000 cm⁻¹ HSE06's values, which come from its forces, are now and then rough. ", "definitions": "A local mode here lies outside the perfect crystal's phonon bands (over 1% above their top, or in a gap and 2.5% clear of them), and has at least 30% of its kinetic energy on the light atoms and their neighbours. The defect's other atoms may have modes of their own, which are given apart, and only where they were calculated and lie over 2% above the bands. The point group is that of the atoms within about 3 Å of the defect, to 0.05 Å. Modes that it makes degenerate are given as one, at their mean, since the cell's shape and its k-points can split them, and can lower the point group too. Wavenumbers are harmonic unless they're called anharmonic, and are for each element's commonest isotope. Whether a mode shows in infrared absorption or Raman scattering isn't calculated. A light atom's force constants and own wavenumbers are with every other atom held, along its three principal axes, and aren't lines of a spectrum. Its quartiles are those of the wavenumbers among which its kinetic energy along that axis is shared once all atoms move. Inside the host's bands these are rough, since they rest mostly on the perfect crystal's force constants, and are no sharp lines. A small v is a vacancy.", "structure_in_r²SCAN": {"shape": "One Ga lies between the sites, with 3 N at 1.96 to 1.98 Å, 1 P at 2.42 Å and 6 Ga at 2.42 to 2.61 Å. One P lies on a 4-fold site of N, with 5 Ga at 2.23 to 2.42 Å. Those two atoms are 2.42 Å apart.", "point_group": "Cs", "atoms_Å": {"P#1": "0.000 0.000 0.000", "Ga#2": "1.835 1.041 0.728", "Ga#3": "0.003 0.004 -2.253", "Ga#4": "-1.824 1.248 0.545", "Ga#5": "0.166 -2.204 0.554", "Ga#6": "-1.466 -0.849 1.721", "N#7": "-1.607 0.900 2.605"}, "largest_force_left_eV/Å": 0.006}, "electrons_in_r²SCAN": {"net_spin_μB": 0, "least_gap_within_one_spin_at_the_k_point_eV": 2.95, "energies_of_other_net_spins_above_it_unrelaxed_eV": {"2 μB": 2.94}}, "top_of_the_host's_phonon_bands_in_r²SCAN": "742 cm⁻¹, from the force constants of a perfect cell of 156 sites. Those lack the long-range field of the longest longitudinal optical waves, which may lie higher, or in a gap. Without that field a gap among the optical bands can also close, and a mode in it then isn't listed.", "local_modes": [{"r²SCAN_wavenumber_cm⁻¹": 453, "degeneracy": 1, "lies": "in the gap between the host's phonon bands, from 342 to 538 cm⁻¹", "motion": "It mainly stretches Ga#2–P#1.", "shares_of_its_kinetic_energy": {"P#1": 0.73, "Ga#2": 0.15, "Ga#3": 0.02}, "moves_for_a_longest_of_1": {"P#1": "-0.82 -0.45 -0.35", "Ga#2": "0.25 0.14 0.11", "Ga#3": "0.02 0.01 0.11", "Ga#4": "0.08 -0.04 0.00", "Ga#5": "0.01 0.08 0.00", "Ga#6": "0.04 0.01 -0.04", "N#7": "0.07 0.08 -0.16"}, "changes_of_bonds_with_those_moves": {"P#1–Ga#2": 1.31, "P#1–Ga#3": -0.45, "P#1–Ga#4": -0.42, "P#1–Ga#5": -0.37, "P#1–Ga#6": -0.47}, "direction_of_P#1's_move": "70° from the c axis", "by_method_cm⁻¹": {"r²SCAN": 453, "HSE06": 451, "PBEsol": 439, "RPBE": 449}, "methods'_range_as_%_of_their_mean": 3.2}, {"r²SCAN_wavenumber_cm⁻¹": 441, "degeneracy": 1, "lies": "in the gap between the host's phonon bands, from 342 to 538 cm⁻¹", "shares_of_its_kinetic_energy": {"P#1": 0.67, "Ga#3": 0.08, "N#7": 0.06, "Ga#6": 0.03, "Ga#5": 0.03, "Ga#4": 0.02}, "moves_for_a_longest_of_1": {"P#1": "-0.35 -0.21 0.91", "Ga#3": "0.00 0.00 -0.23", "Ga#4": "0.10 -0.06 -0.05", "Ga#5": "0.00 0.12 -0.05", "Ga#6": "0.04 0.02 -0.13", "N#7": "-0.12 -0.07 0.43"}, "changes_of_bonds_with_those_moves": {"P#1–Ga#3": 1.15, "P#1–Ga#4": -0.51, "P#1–Ga#5": -0.53, "P#1–Ga#6": -1.06}, "direction_of_P#1's_move": "24° from the c axis", "by_method_cm⁻¹": {"r²SCAN": 441, "HSE06": 437, "PBEsol": 427, "RPBE": 438}, "methods'_range_as_%_of_their_mean": 3.3}, {"r²SCAN_wavenumber_cm⁻¹": 414, "degeneracy": 1, "lies": "in the gap between the host's phonon bands, from 342 to 538 cm⁻¹", "shares_of_its_kinetic_energy": {"P#1": 0.7, "Ga#4": 0.11, "Ga#5": 0.1}, "moves_for_a_longest_of_1": {"P#1": "0.49 -0.87 0.00", "Ga#4": "-0.18 0.19 0.02", "Ga#5": "-0.09 0.24 -0.03", "Ga#6": "0.04 -0.07 0.00", "N#7": "-0.01 0.05 -0.23"}, "changes_of_bonds_with_those_moves": {"P#1–Ga#4": 1.12, "P#1–Ga#5": -1.12}, "direction_of_P#1's_move": "90° from the c axis", "by_method_cm⁻¹": {"r²SCAN": 414, "HSE06": 413, "PBEsol": 398, "RPBE": 403}, "methods'_range_as_%_of_their_mean": 3.8}], "light_atoms_in_r²SCAN": [{"atom": "P#1", "neighbours_Å": {"Ga#2": 2.232, "Ga#3": 2.253, "Ga#4": 2.276, "Ga#5": 2.279, "Ga#6": 2.415}, "principal_axes": [{"axis": "0.17 0.10 -0.98", "force_constant_eV/Å²": 20.9, "own_wavenumber_cm⁻¹": 428, "quartiles_cm⁻¹": [440, 440, 440]}, {"axis": "0.85 0.48 0.20", "force_constant_eV/Å²": 20.2, "own_wavenumber_cm⁻¹": 421, "quartiles_cm⁻¹": [450, 450, 450]}, {"axis": "0.49 -0.87 0.00", "force_constant_eV/Å²": 16.8, "own_wavenumber_cm⁻¹": 384, "quartiles_cm⁻¹": [360, 410, 410]}]}], "bonds_by_method_Å": {"mean from P#1 to Ga#2, Ga#3, Ga#4 and Ga#5": {"r²SCAN": 2.26, "HSE06": 2.265, "PBEsol": 2.264, "RPBE": 2.263}}, "host_crystal": {"primitive_cell_Å": ["3.1839 0.0000 0.0000", "-1.5920 2.7574 0.0000", "0.0000 0.0000 5.1846"], "supercell_matrices": {"72 sites": [[-2, 1, 1], [2, -1, 1], [3, 3, 1]]}}, "run_times": ["r²SCAN relaxation, force constants and local modes, in VASP, in the small cell (73 atoms): 3,599 s on 16 vCPUs (Intel Xeon).", "HSE06 relaxation and displacements, in VASP, in the small cell (73 atoms): 7,812 s on 32 vCPUs (AMD EPYC).", "PBEsol relaxation and displacements, in VASP, in the small cell (73 atoms): 652 s on 16 vCPUs (Intel Xeon).", "RPBE relaxation and displacements, in VASP, in the small cell (73 atoms): 586 s on 16 vCPUs (AMD EPYC).", "r²SCAN single point at another spin, in VASP, in the small cell (73 atoms): 236 s on 16 vCPUs (AMD EPYC)."]}